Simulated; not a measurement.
{"title": "Ordered monolayers of R–COOH (R = phenyl) on bare Cu₂O(111)", "method": "Plane-wave PAW DFT in VASP 6.6.1, at 0 K with no vibrations. rev-vdW-DF2 relaxed the structures, and r²SCAN+rVV10, optB88-vdW and BEEF-vdW are single points on those. The three vdW-DFs use VASP's recommended PAW datasets at 500 eV, and r²SCAN+rVV10 harder ones at 600 eV. The single points have real-space projectors, a dipole correction and on a metal a finer mesh of k-points than the relaxations. Smearing is Gaussian, of 0.15 eV on a metal and otherwise 0.03, and energies are extrapolated to none. At each density, rigid molecules with extended chains were packed from random starts, the learned potential PET-MAD-S with D3 relaxed and varied the best of those, and DFT relaxed the lowest few. The free molecule is the lowest of up to four conformers, with its chain extended. A second search on the potential began from the lowest arrangements of the heads and their protons that it had found with ethyl tails.", "known_errors": "This kind of calculation missed our marks against measured monolayers, each of which was compared at its measured density, or else at the one with the lowest energy per molecule. For 33 layers the change of work function was off by 0.5 to 0.6 eV (69 to 87%, by the functional), mostly too negative, which is about as poor as guessing one value. Only 8 of those were measured from a clean face, and there rev-vdW-DF2 was off by 0.4 eV (56%). The tilts of 22 were off by 23° (109%), mostly too large. The thicknesses of 13 were off by 18%, and the densities of 18 by 19%, both mostly too small. The energies are unchecked. A second, harder search of 55 random layers found a packing over 0.1 eV lower for 3 of them, by up to 0.3 eV (16%). It moved their changes of work function, which depend strongly on the packing, by about 0.14 eV (12%) on average, and by up to 1.6 eV. Finer k-points moved 16 layers' energies by at most 0.02 eV (0.3% on average). The layer is a perfect crystal with at most three molecules in its cell, on a flat face. So small a cell can space the heads unevenly, which overstates a layer's crowding. A real layer has disordered chains, domains and pinholes, and may rebuild the face, as thiolates do on Cu, Ag and Au by binding adatoms. The search started from the stated form of the head, with acidic protons free to move, so another form may be lower. No barrier to forming the layer, or to its falling apart, was calculated. The energies leave out the entropy that a gas loses on binding, and any solvent, so they don't by themselves say which density forms. ", "face": {"name": "bare Cu₂O(111)", "made": "The slab was cut from the bulk crystal, with 4 trilayers, of which the lowest 2 are held. Its back is bare and relaxed. It keeps the lattice constants of r²SCAN+rVV10, and was relaxed again in each layer's own cell.", "reference": "In some cells the clean face takes another form, which in rev-vdW-DF2 lowers its energy by 0.13 eV per nm², and changes its work function by -0.13 eV. The energies and changes of work function all count from that form, whose gain per area and vacuum level are from runs in one such cell.", "caveat": "This is the stoichiometric face, whose singly bonded Cu have sunk sideways, 1.6 Å from their sites, and move easily. A face without them may be more stable, and wasn't tried."}, "molecule": {"formula": "C₇H₆O₂", "smiles": "OC(=O)c1ccccc1", "R": "phenyl"}, "equation": "R–COOH → RCOO* + H*", "notation": "* marks what is on the face, and a negative energy is downhill from the clean face and the gas. The H* is on one of the face's anions. A tilt is from the face's normal, and the thickness runs from the clean face's highest atom to each molecule's highest, both other than H, and is averaged over the cell's molecules. The change of work function is that of the vacuum level over the face, against that under the slab. It leaves out band bending.", "layers": [{"molecules_per_nm²": 4.84, "area_per_molecule_Å²": 20.7, "molecules_in_the_cell": 3, "k_points": "2×3", "energy_of_the_equation_per_molecule_eV": {"rev-vdW-DF2": -1.52, "r²SCAN+rVV10": -1.71, "optB88-vdW": -1.78, "BEEF-vdW": -1.2}, "energy_per_area_in_rev-vdW-DF2_eV_per_nm²": -7.4, "change_of_work_function_eV": {"rev-vdW-DF2": -1.61, "r²SCAN+rVV10": -1.64, "optB88-vdW": -1.61, "BEEF-vdW": -1.48}, "tilt_of_each_tail_degrees": [15, 24, 28], "thickness_Å": 6.2, "each_molecule's_bonds_to_the_face_Å": ["O–Cu 1.85, O–Cu 2.35", "O–Cu 1.86", "none"], "packings_relaxed_with_the_potential": 434, "DFT's_other_packings_above_it_eV_per_molecule": [0.02, 0.03, 0.04, 0.07], "notes_on_the_results": {"doubts": ["Not every molecule has a bond to the face, going by distances.", "Protons moved as it relaxed. In each cell the molecules have given 2 to the face, where by the equation they give 3. The values are of the relaxed structure.", "One of the face's Cu has moved by 1.4 Å under the layer, and the values include that change of the face."]}}, {"molecules_per_nm²": 3.23, "area_per_molecule_Å²": 31.0, "molecules_in_the_cell": 1, "k_points": "3×3", "energy_of_the_equation_per_molecule_eV": {"rev-vdW-DF2": -1.76, "r²SCAN+rVV10": -1.89, "optB88-vdW": -1.92, "BEEF-vdW": -1.5}, "energy_per_area_in_rev-vdW-DF2_eV_per_nm²": -5.7, "change_of_work_function_eV": {"rev-vdW-DF2": -1.69, "r²SCAN+rVV10": -1.75, "optB88-vdW": -1.7, "BEEF-vdW": -1.61}, "tilt_of_each_tail_degrees": [27], "thickness_Å": 6.0, "each_molecule's_bonds_to_the_face_Å": ["O–Cu 1.86"], "packings_relaxed_with_the_potential": 190, "DFT's_other_packings_above_it_eV_per_molecule": [0.0, 0.17], "doubts": ["Some of these results are doubtful; see the notes after them."], "notes_on_the_results": {"doubts": ["Protons moved as it relaxed. In each cell the molecules have given none to the face, where by the equation they give 1. The values are of the relaxed structure.", "One of the face's Cu has moved by 1.7 Å under the layer, and the values include that change of the face."]}}], "between_the_densities": {"molecules_per_nm²_with_the_lowest_energy_per_molecule": {"rev-vdW-DF2": 3.23, "r²SCAN+rVV10": 3.23, "optB88-vdW": 3.23, "BEEF-vdW": 3.23}, "one_density_is_within_0.05_eV_of_the_lowest_in_every_method": true, "energy_of_each_added_molecule_eV": {"from 3.23 to 4.84 per nm²": {"rev-vdW-DF2": -1.1, "r²SCAN+rVV10": -1.3, "optB88-vdW": -1.5, "BEEF-vdW": -0.6}}, "note": "An added molecule's energy is a small difference between two layers, which magnifies their errors several times."}, "structure_of_one_layer": {"molecules_per_nm²": 3.23, "cell_Å": [[2.991, -5.181, 0.0], [2.991, 5.181, 0.0], [0.0, 0.0, 36.0]], "atoms_Å": ["O 3.50 1.74 1.00 held", "Cu 0.98 -0.50 2.22 held", "Cu 2.12 2.66 1.72 held", "Cu 1.95 -2.58 1.63 held", "Cu 3.38 0.08 1.69 held", "O 3.50 -1.71 2.11 held", "O 2.84 -4.79 3.47 held", "Cu 3.04 -1.50 3.91 held", "Cu 4.33 1.22 4.16 held", "Cu 1.33 1.23 4.21 held", "Cu 2.77 3.87 4.25 held", "O 2.84 2.11 4.84 held", "O 2.77 -1.36 5.78", "Cu 2.80 2.07 6.67", "Cu 1.29 -0.50 6.54", "Cu 4.26 -0.51 6.54", "Cu 2.78 -3.08 6.53", "O 5.77 0.36 7.25", "O 2.78 2.05 8.52", "Cu 2.78 5.78 9.11", "Cu 4.22 -2.19 8.92", "Cu 4.32 2.99 8.92", "Cu 2.78 0.28 9.08", "O 2.78 -1.42 9.79", "O -0.25 2.64 11.97", "C -0.25 1.34 11.98", "O -0.21 0.59 10.97", "C -0.31 0.69 13.32", "C -0.37 1.47 14.49", "C -0.44 0.84 15.73", "C -0.44 -0.56 15.81", "C -0.37 -1.33 14.65", "C -0.31 -0.71 13.40", "H -0.37 2.56 14.41", "H -0.49 1.44 16.64", "H -0.49 -1.05 16.79", "H -0.37 -2.42 14.71", "H -0.26 -1.29 12.48", "H 2.76 -2.02 10.98"]}, "run_times": ["rev-vdW-DF2 relaxation of a molecule in VASP, with the learned potential PET-MAD-S choosing the steps (15 atoms): 346 s on 32 vCPUs (AMD EPYC).", "single points of a molecule in VASP, in rev-vdW-DF2, optB88-vdW, BEEF-vdW (15 atoms): 244 s on 32 vCPUs (AMD EPYC).", "single points of a molecule in VASP, in r²SCAN+rVV10 (15 atoms): 182 s on 32 vCPUs (AMD EPYC).", "search over packings with the learned potential PET-MAD-S and D3, 7 runs (81 to 93 atoms): 1,090 to 1,616 s each on 32 vCPUs (AMD EPYC, Intel Xeon).", "rev-vdW-DF2 relaxation in VASP, with the learned potential PET-MAD-S choosing the steps, 5 runs (93 atoms): 872 to 1,431 s each on 32 vCPUs (AMD EPYC, Intel Xeon).", "rev-vdW-DF2 relaxation in VASP, with the learned potential PET-MAD-S choosing the steps, 7 runs (24 to 48 atoms): 702 to 4,913 s each on 16 vCPUs (AMD EPYC).", "single points in VASP, in rev-vdW-DF2, optB88-vdW, BEEF-vdW (93 atoms): 1,718 s on 32 vCPUs (AMD EPYC).", "single points in VASP, in r²SCAN+rVV10, 4 runs (24 to 93 atoms): 270 to 856 s each on 32 vCPUs (AMD EPYC).", "single points in VASP, in rev-vdW-DF2, with spin (93 atoms): 817 s on 32 vCPUs (AMD EPYC).", "single points in VASP, in rev-vdW-DF2, optB88-vdW, BEEF-vdW, 3 runs (24 to 48 atoms): 670 to 975 s each on 16 vCPUs (AMD EPYC, Intel Xeon).", "search over packings with the learned potential PET-MAD-S and D3, 7 runs (35 to 39 atoms): 156 to 247 s each on 16 vCPUs (AMD EPYC, Intel Xeon).", "single points in VASP, in rev-vdW-DF2, with spin (39 atoms): 414 s on 16 vCPUs (AMD EPYC)."]}